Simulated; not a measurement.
{"material": "P4/mbm Mo₃B₂(100) on P6₃/mmc BN(0001)", "family": "metals on semiconductors and insulators", "design": {"substrate": "BN", "film": "Mo3B2", "fit": 1}, "method": "One abrupt interface between two stoichiometric slabs in vacuum, at 0 K, with the film strained to the substrate. Indices are on the axes of each space group's standard setting. Each crystal was relaxed beforehand in r²SCAN+rVV10 in VASP. The learned potential PET-MAD ranked its faces and endings, and with D3 chose the arrangement, and but for magnetic metals and some other magnets set the film's thinning and inner displacements and each slab's far face, which DFT holds as they are. r²SCAN+rVV10 in our DFT code (PAW, 480 eV, dipole correction) relaxed up to 6 Å on each side of the interface, and the same atoms of each slab alone, for up to three pairs of endings. The values are those of the pair with the highest work of separation less the cost of its two cuts, which is the potential's less what the bare slabs gain in DFT. Band edges are those of the unstrained bulk crystals in HSE06, plus any spin–orbit shift from r²SCAN in VASP, lined up by the atoms' potentials in each slab's middle, and followed to the interface along any field there.", "check_against_measurements": {"summary": "The barriers were compared with published measurements on 249 pairs, whatever face was measured and with a pair's two barriers related by its measured gap, and were 0.45 eV off for electrons and 0.53 for holes (root mean square), with the largest misses on wide gaps. Their differences between two substrates under one metal beat predicting none, though for electrons only narrowly without the gaps of over 5 eV, but those between two metals on one substrate didn't: they were 0.44 eV off against 0.38, though 70% of those measured at 0.2 eV or more had the right sign. The works were compared with those of 62 pairs, mostly from liquid drops on ceramics or glass and then raised by 28% (the median by which the solid metals' calculated surface energies exceed their liquids' measured surface tensions), and were 0.76 J/m² too high on average, most of all on nitrides, SiC and diamond, and their differences were worse than predicting none (1.04 against 0.54 J/m²). The dipole is unchecked. Where two metals' barriers were calculated to differ by 0.65 eV or more, the measured difference was typically a third of that, so a ranking of metals is the calculation's, and may not hold in real contacts. The 25 electron barriers that were calculated at 0.6 eV or less, with 1.5 eV or more for holes, were 0.5 eV too low on average. About a fifth of the library was added after this comparison: most of its magnets, ordered alloys and semimetals, every crystal of over 24 atoms, and those with Pr, Nd or a noble gas. Eleven electron barriers with those metals, seven of them Cr's, were then 0.77 eV off, or 0.43 without Cr on BN, which was 2.2 eV too low. Three more were stopped unfinished.", "properties": {"electron barrier": {"bar": "missed, with an error in a change of substrate of 0.63 eV, against a bar of 0.40 and 1.31 for predicting no change", "least_change_taken_as_resolved": "0.65 eV"}, "hole barrier": {"bar": "missed, with an error in a change of substrate of 0.80 eV, against a bar of 0.40 and 1.71 for predicting no change", "least_change_taken_as_resolved": "0.8 eV"}}, "failed": {"a barrier's change between two metals on one substrate": "an error of 0.44 eV, against a bar of 0.40 and 0.38 for predicting no change", "work of separation": "an error in a change of 1.04 J/m², against a bar of 0.45 and 0.54 for predicting no change"}}, "known_limit": "Against measurements of liquid metals on crystals with a gap, this method's works of separation did worse than predicting no change. They are those of ideal, clean faces, and can be many times the measured ones, above all on diamond, SiC and nitrides.", "warnings": ["Nothing tests how far the two crystals would react in time, or whether this interface could be grown. Other faces, endings or oxygen contents can give very different values."], "substrate": {"formula": "BN", "space_group": "P6_3/mmc", "lattice_lengths_A": [2.502, 2.502, 6.471], "face": "(0001)", "cells_in_the_ending": 1, "outer_planes_before_relaxing": "BN, BN at 3.2 Å", "on_the_relaxed_bare_face": "each element's outermost atom lies at a depth of 0.0 Å for B and 0.0 Å for N", "hse06_gap_eV": 5.52, "r2scan_rvv10_gap_without_spin_orbit_coupling_eV": 4.72, "spin_orbit_coupling_included": false, "bare_ionisation_energy_eV": 6.58, "bare_electron_affinity_eV": 1.07}, "film": {"formula": "Mo3B2", "space_group": "P4/mbm", "lattice_lengths_A": [6.01, 6.01, 3.142], "face": "(100)", "cells_in_the_ending": 1, "outer_planes_before_relaxing": "Mo, B at 0.4 Å, Mo at 1.0 Å, B at 1.7 Å", "on_the_relaxed_bare_face": "each element's outermost atom lies at a depth of 0.0 Å for Mo and 0.3 Å for B", "note": "The lattice lengths are the unstrained crystal's, and the bare levels the strained film's.", "bare_work_function_eV": 4.5}, "fit": "4 cells of Mo₃B₂(100) on 15 of BN(0001), with [012] along [7-5-20], in 81.3 Å² and 260 atoms; the film is strained by +4.1% and +3.5% in the plane and −2.0% along its normal", "values": {"electron_barrier_eV": 2.09, "hole_barrier_eV": 3.43, "work_of_separation_J_per_m2": 0.56, "shortest_distance_across_A": 2.57, "interface_dipole_eV": 1.35}, "standard_errors": {}, "definitions": {"electron_barrier_eV": "The substrate's conduction edge less the Fermi level.", "hole_barrier_eV": "The Fermi level less the substrate's valence edge.", "work_of_separation_J_per_m2": "The energy to part the interface into two relaxed slabs, with the film still strained.", "shortest_distance_across_A": "The shortest distance between an atom of the substrate and one of the film.", "interface_dipole_eV": "How far joining raises the film's levels against the substrate's, from where a common vacuum level puts them."}, "search": ["the learned potential PET-MAD, with D3's dispersion, relaxed 30 placings of 3 pairs of endings, and has a work of separation of 0.48 J/m² for this one", "BN ends, before relaxing and in one cell of its face, in BN, BN at 3.2 Å", "Mo₃B₂ ends, before relaxing and in one cell of its face, in Mo, B at 0.4 Å, Mo at 1.0 Å, B at 1.7 Å"], "other_endings": ["in the same DFT with Mo₃B₂ ending in Mo, B at 0.7 Å, Mo at 1.0 Å, Mo at 2.0 Å, which ranks 0.08 J/m² behind: electron barrier 1.84 eV, hole barrier 3.68 eV, dipole +0.98 eV and work of separation 0.77 J/m², with a bare work function of 3.89 eV for Mo₃B₂ and Mo–N nearest across (its joined cell's furthest atom, of B, moved 0.40 Å)", "in the same DFT with Mo₃B₂ ending in B, Mo at 0.4 Å, Mo at 1.3 Å, B at 1.7 Å, which ranks 0.39 J/m² behind: electron barrier 2.60 eV, hole barrier 2.92 eV, dipole +0.92 eV and work of separation 0.46 J/m², with a bare work function of 4.59 eV for Mo₃B₂ and B–B nearest across (its joined cell's furthest atom, of B, moved 0.27 Å)"], "bonding": "shortest distance across 2.57 Å (Mo–N, the film's atom first); contacts within 1.17 times their covalent radii and 0.7 Å of both atoms' shortest: Mo–N 3.7 per nm² at 2.57–2.63 Å", "structure": {"cell_A": [[-2.502, 8.668, 0.0], [-8.758, -2.167, 0.0], [0.0, 0.0, 43.2]], "symbols": "B N B N B N B N B N B N B N B N B N B N B N B N B N B N B N B N B N B N B N B N B N B N B N B N B N B N B N B N B N B N B N B N B N B N B N B N B N B N B N B N B N B N B N B N B N B N B N B N B N B N B N B N B N B N B N B N B N B N B N B N B N B N B N B N B N B N B N B N B N B N B N B N B N B N B N B N B N B N B N B N B N B N B N B N B N B N B N B N B N B N Mo B Mo B Mo Mo B Mo B Mo Mo B Mo B Mo Mo B Mo B Mo Mo B Mo B Mo Mo B Mo B Mo Mo B Mo B Mo Mo B Mo B Mo Mo B Mo B Mo Mo B Mo B Mo Mo B Mo B Mo Mo B Mo B Mo Mo B Mo B Mo Mo B Mo B Mo Mo B Mo B Mo Mo B Mo B Mo", "substrate_atoms": 180, "positions_from_the_learned_potential_A": [[-7.49, 1.44, 6.77], [-6.24, 0.72, 6.77], [-6.27, 0.71, 10.1], [-7.52, 1.44, 10.1], [-7.51, 1.44, 13.47], [-6.26, 0.72, 13.47], [-6.26, 0.72, 16.7], [-7.51, 1.44, 16.7], [-7.5, 1.44, 20.05], [-6.24, 0.72, 20.06], [-6.24, 0.73, 23.67], [-7.53, 1.45, 23.65], [-8.74, 3.61, 6.77], [-7.49, 2.89, 6.77], [-7.52, 2.88, 10.1], [-8.77, 3.6, 10.1], [-8.76, 3.61, 13.47], [-7.51, 2.89, 13.47], [-7.51, 2.89, 16.7], [-8.76, 3.61, 16.7], [-8.75, 3.61, 20.05], [-7.5, 2.89, 20.05], [-7.5, 2.91, 23.52], [-8.74, 3.62, 23.38], [-9.99, 5.78, 6.77], [-8.74, 5.06, 6.77], [-8.77, 5.05, 10.1], [-10.02, 5.77, 10.1], [-10.01, 5.78, 13.47], [-8.76, 5.06, 13.47], [-8.76, 5.06, 16.7], [-10.01, 5.78, 16.7], [-10.0, 5.77, 20.05], [-8.75, 5.05, 20.05], [-8.74, 5.06, 23.35], [-9.99, 5.78, 23.42], [-4.99, 1.44, 6.77], [-3.74, 0.72, 6.77], [-3.76, 0.71, 10.1], [-5.01, 1.44, 10.1], [-5.0, 1.44, 13.47], [-3.75, 0.72, 13.47], [-3.75, 0.72, 16.7], [-5.0, 1.44, 16.7], [-4.99, 1.44, 20.05], [-3.74, 0.72, 20.05], [-3.74, 0.73, 23.32], [-5.0, 1.45, 23.43], [-6.24, 3.61, 6.77], [-4.99, 2.89, 6.77], [-5.01, 2.88, 10.1], [-6.27, 3.6, 10.1], [-6.26, 3.61, 13.47], [-5.0, 2.89, 13.47], [-5.0, 2.89, 16.7], [-6.26, 3.61, 16.7], [-6.24, 3.61, 20.05], [-4.99, 2.89, 20.05], [-4.99, 2.89, 23.42], [-6.24, 3.61, 23.45], [-7.49, 5.78, 6.77], [-6.24, 5.06, 6.77], [-6.27, 5.05, 10.1], [-7.52, 5.77, 10.1], [-7.51, 5.78, 13.47], [-6.26, 5.06, 13.47], [-6.26, 5.06, 16.7], [-7.51, 5.78, 16.7], [-7.5, 5.78, 20.05], [-6.25, 5.05, 20.05], [-6.27, 5.05, 23.44], [-7.5, 5.77, 23.26], [-6.24, -0.72, 6.77], [-7.49, 7.22, 6.77], [-7.52, 7.21, 10.1], [-6.27, -0.73, 10.1], [-6.26, -0.72, 13.47], [-7.51, 7.22, 13.47], [-7.51, 7.22, 16.7], [-6.26, -0.72, 16.7], [-6.24, -0.73, 20.05], [-7.5, 7.22, 20.05], [-7.48, 7.21, 23.41], [-6.23, -0.73, 23.59], [-2.49, 1.44, 6.77], [-1.23, 0.72, 6.77], [-1.26, 0.71, 10.1], [-2.51, 1.44, 10.1], [-2.5, 1.44, 13.47], [-1.25, 0.72, 13.47], [-1.25, 0.72, 16.7], [-2.5, 1.44, 16.7], [-2.49, 1.44, 20.04], [-1.24, 0.72, 20.04], [-1.23, 0.72, 23.29], [-2.49, 1.44, 23.23], [-3.74, 3.61, 6.77], [-2.49, 2.89, 6.77], [-2.51, 2.88, 10.1], [-3.76, 3.6, 10.1], [-3.75, 3.61, 13.47], [-2.5, 2.89, 13.47], [-2.5, 2.89, 16.7], [-3.75, 3.61, 16.7], [-3.74, 3.61, 20.05], [-2.49, 2.88, 20.04], [-2.49, 2.88, 23.25], [-3.74, 3.61, 23.36], [-4.99, 5.78, 6.77], [-3.74, 5.06, 6.77], [-3.76, 5.05, 10.1], [-5.01, 5.77, 10.1], [-5.0, 5.78, 13.47], [-3.75, 5.06, 13.47], [-3.75, 5.06, 16.7], [-5.0, 5.78, 16.7], [-5.0, 5.77, 20.05], [-3.74, 5.05, 20.05], [-3.75, 5.03, 23.62], [-5.01, 5.79, 23.62], [-3.74, -0.72, 6.77], [-4.99, 7.22, 6.77], [-5.01, 7.21, 10.1], [-3.76, -0.73, 10.1], [-3.75, -0.72, 13.47], [-5.0, 7.22, 13.47], [-5.0, 7.22, 16.7], [-3.75, -0.72, 16.7], [-3.74, -0.73, 20.05], [-4.99, 7.22, 20.05], [-4.99, 7.23, 23.45], [-3.74, -0.72, 23.33], [-8.74, -0.72, 6.77], [-7.49, -1.44, 6.77], [-7.52, -1.45, 10.1], [-8.77, -0.73, 10.1], [-8.76, -0.72, 13.47], [-7.51, -1.44, 13.47], [-7.51, -1.44, 16.7], [-8.76, -0.72, 16.7], [-8.75, -0.73, 20.04], [-7.5, -1.45, 20.05], [-7.5, -1.45, 23.47], [-8.74, -0.73, 23.33], [-1.23, 3.61, 6.77], [-8.74, 0.72, 6.77], [-8.77, 0.71, 10.1], [-1.26, 3.6, 10.1], [-1.25, 3.61, 13.47], [-8.76, 0.72, 13.47], [-8.76, 0.72, 16.7], [-1.25, 3.61, 16.7], [-1.24, 3.61, 20.04], [-8.75, 0.72, 20.04], [-8.77, 0.71, 23.41], [-1.24, 3.61, 23.23], [-2.49, 5.78, 6.77], [-9.99, 2.89, 6.77], [-10.02, 2.88, 10.1], [-2.51, 5.77, 10.1], [-2.5, 5.78, 13.47], [-10.01, 2.89, 13.47], [-10.01, 2.89, 16.7], [-2.5, 5.78, 16.7], [-2.49, 5.77, 20.05], [-10.0, 2.89, 20.04], [-9.98, 2.87, 23.44], [-2.48, 5.76, 23.62], [-3.74, 7.95, 6.77], [-2.49, 7.22, 6.77], [-2.51, 7.21, 10.1], [-3.76, 7.94, 10.1], [-3.75, 7.95, 13.47], [-2.5, 7.22, 13.47], [-2.5, 7.22, 16.7], [-3.75, 7.95, 16.7], [-3.74, 7.94, 20.04], [-2.49, 7.22, 20.05], [-2.48, 7.23, 23.53], [-3.73, 7.94, 23.37], [-6.66, 3.9, 36.43], [-3.19, 0.15, 36.14], [-6.99, 6.56, 35.69], [-8.19, 4.49, 34.88], [-4.6, 7.46, 34.62], [-6.11, 4.84, 33.75], [-6.65, 7.15, 33.38], [-8.57, 3.83, 32.67], [-7.34, 5.96, 32.04], [-5.05, 6.68, 31.69], [-6.61, 3.97, 30.79], [-3.28, -0.01, 30.42], [-7.0, 6.54, 29.78], [-8.22, 4.43, 29.09], [-4.55, 7.55, 28.73], [-6.17, 4.75, 27.87], [-6.64, 7.19, 27.52], [-8.55, 3.84, 26.77], [-7.3, 6.03, 26.33], [-5.1, 6.51, 25.96], [-3.84, 2.27, 36.43], [-2.87, 7.2, 36.14], [-4.18, 4.94, 35.69], [-5.37, 2.87, 34.88], [-1.78, 5.84, 34.62], [-3.29, 3.22, 33.75], [-3.84, 5.52, 33.38], [-5.75, 2.21, 32.67], [-4.53, 4.33, 32.04], [-2.23, 5.06, 31.69], [-3.79, 2.34, 30.79], [-2.96, 7.04, 30.42], [-4.19, 4.92, 29.79], [-5.4, 2.8, 29.09], [-1.73, 5.93, 28.72], [-3.32, 3.13, 27.85], [-3.82, 5.57, 27.58], [-5.73, 2.22, 26.8], [-4.47, 4.4, 26.39], [-2.32, 5.01, 25.98], [-1.03, 0.65, 36.43], [-8.82, 3.41, 36.14], [-1.36, 3.31, 35.69], [-2.56, 1.24, 34.88], [-7.73, 2.04, 34.62], [-0.48, 1.59, 33.75], [-9.78, 1.73, 33.38], [-2.94, 0.58, 32.67], [-1.71, 2.71, 32.04], [-8.18, 1.26, 31.69], [-0.98, 0.72, 30.79], [-8.91, 3.24, 30.41], [-1.37, 3.3, 29.79], [-2.59, 1.18, 29.09], [-7.67, 2.13, 28.72], [-0.54, 1.52, 27.86], [-9.74, 1.8, 27.55], [-2.96, 0.56, 26.81], [-1.62, 2.86, 26.36], [-8.17, 1.17, 25.98], [-9.47, 5.52, 36.43], [-6.0, 1.78, 36.14], [-7.3, -0.48, 35.69], [-11.0, 6.12, 34.88], [-4.91, 0.42, 34.62], [-8.92, 6.47, 33.75], [-6.97, 0.11, 33.38], [-2.62, 7.63, 32.67], [-7.65, -1.09, 32.04], [-5.36, -0.36, 31.69], [-9.43, 5.6, 30.79], [-6.09, 1.62, 30.42], [-7.31, -0.5, 29.79], [-11.04, 6.06, 29.09], [-4.86, 0.5, 28.72], [-8.97, 6.38, 27.87], [-6.93, 0.14, 27.58], [-2.63, 7.65, 26.8], [-7.62, -1.0, 26.39], [-5.51, -0.5, 25.94]], "relaxed_positions_A": [[-7.49, 1.44, 6.77], [-6.24, 0.72, 6.77], [-6.27, 0.71, 10.1], [-7.52, 1.44, 10.1], [-7.51, 1.44, 13.47], [-6.26, 0.72, 13.47], [-6.26, 0.72, 16.7], [-7.51, 1.44, 16.7], [-7.5, 1.44, 20.02], [-6.24, 0.72, 20.03], [-6.23, 0.76, 23.62], [-7.52, 1.47, 23.57], [-8.74, 3.61, 6.77], [-7.49, 2.89, 6.77], [-7.52, 2.88, 10.1], [-8.77, 3.6, 10.1], [-8.76, 3.61, 13.47], [-7.51, 2.89, 13.47], [-7.51, 2.89, 16.7], [-8.76, 3.61, 16.7], [-8.75, 3.61, 20.02], [-7.5, 2.89, 20.03], [-7.49, 2.93, 23.43], [-8.73, 3.64, 23.29], [-9.99, 5.78, 6.77], [-8.74, 5.06, 6.77], [-8.77, 5.05, 10.1], [-10.02, 5.77, 10.1], [-10.01, 5.78, 13.47], [-8.76, 5.06, 13.47], [-8.76, 5.06, 16.7], [-10.01, 5.78, 16.7], [-10.0, 5.78, 20.02], [-8.75, 5.05, 20.02], [-8.73, 5.08, 23.28], [-9.99, 5.8, 23.36], [-4.99, 1.44, 6.77], [-3.74, 0.72, 6.77], [-3.76, 0.71, 10.1], [-5.01, 1.44, 10.1], [-5.0, 1.44, 13.47], [-3.75, 0.72, 13.47], [-3.75, 0.72, 16.7], [-5.0, 1.44, 16.7], [-4.99, 1.44, 20.01], [-3.74, 0.72, 20.0], [-3.74, 0.75, 23.21], [-4.99, 1.48, 23.34], [-6.24, 3.61, 6.77], [-4.99, 2.89, 6.77], [-5.01, 2.88, 10.1], [-6.27, 3.6, 10.1], [-6.26, 3.61, 13.47], [-5.0, 2.89, 13.47], [-5.0, 2.89, 16.7], [-6.26, 3.61, 16.7], [-6.24, 3.61, 20.02], [-4.99, 2.89, 20.02], [-4.98, 2.92, 23.34], [-6.24, 3.64, 23.37], [-7.49, 5.78, 6.77], [-6.24, 5.06, 6.77], [-6.27, 5.05, 10.1], [-7.52, 5.77, 10.1], [-7.51, 5.78, 13.47], [-6.26, 5.06, 13.47], [-6.26, 5.06, 16.7], [-7.51, 5.78, 16.7], [-7.5, 5.78, 20.02], [-6.24, 5.05, 20.02], [-6.25, 5.08, 23.34], [-7.49, 5.8, 23.19], [-6.24, -0.72, 6.77], [-7.49, 7.22, 6.77], [-7.52, 7.21, 10.1], [-6.27, -0.73, 10.1], [-6.26, -0.72, 13.47], [-7.51, 7.22, 13.47], [-7.51, 7.22, 16.7], [-6.26, -0.72, 16.7], [-6.24, -0.72, 20.02], [-7.5, 7.22, 20.01], [-7.47, 7.24, 23.3], [-6.21, -0.71, 23.55], [-2.49, 1.44, 6.77], [-1.23, 0.72, 6.77], [-1.26, 0.71, 10.1], [-2.51, 1.44, 10.1], [-2.5, 1.44, 13.47], [-1.25, 0.72, 13.47], [-1.25, 0.72, 16.7], [-2.5, 1.44, 16.7], [-2.49, 1.44, 20.0], [-1.24, 0.72, 20.0], [-1.22, 0.75, 23.21], [-2.48, 1.47, 23.17], [-3.74, 3.61, 6.77], [-2.49, 2.89, 6.77], [-2.51, 2.88, 10.1], [-3.76, 3.6, 10.1], [-3.75, 3.61, 13.47], [-2.5, 2.89, 13.47], [-2.5, 2.89, 16.7], [-3.75, 3.61, 16.7], [-3.74, 3.61, 20.01], [-2.49, 2.89, 20.0], [-2.48, 2.91, 23.19], [-3.74, 3.64, 23.26], [-4.99, 5.78, 6.77], [-3.74, 5.06, 6.77], [-3.76, 5.05, 10.1], [-5.01, 5.77, 10.1], [-5.0, 5.78, 13.47], [-3.75, 5.06, 13.47], [-3.75, 5.06, 16.7], [-5.0, 5.78, 16.7], [-4.99, 5.78, 20.01], [-3.74, 5.05, 20.02], [-3.75, 5.07, 23.47], [-5.0, 5.82, 23.48], [-3.74, -0.72, 6.77], [-4.99, 7.22, 6.77], [-5.01, 7.21, 10.1], [-3.76, -0.73, 10.1], [-3.75, -0.72, 13.47], [-5.0, 7.22, 13.47], [-5.0, 7.22, 16.7], [-3.75, -0.72, 16.7], [-3.74, -0.72, 20.01], [-4.99, 7.22, 20.01], [-4.99, 7.27, 23.28], [-3.73, -0.69, 23.14], [-8.74, -0.72, 6.77], [-7.49, -1.44, 6.77], [-7.52, -1.45, 10.1], [-8.77, -0.73, 10.1], [-8.76, -0.72, 13.47], [-7.51, -1.44, 13.47], [-7.51, -1.44, 16.7], [-8.76, -0.72, 16.7], [-8.75, -0.73, 20.01], [-7.5, -1.45, 20.02], [-7.49, -1.43, 23.43], [-8.73, -0.7, 23.27], [-1.23, 3.61, 6.77], [-8.74, 0.72, 6.77], [-8.77, 0.71, 10.1], [-1.26, 3.6, 10.1], [-1.25, 3.61, 13.47], [-8.76, 0.72, 13.47], [-8.76, 0.72, 16.7], [-1.25, 3.61, 16.7], [-1.24, 3.61, 20.01], [-8.75, 0.72, 20.01], [-8.76, 0.74, 23.3], [-1.23, 3.64, 23.14], [-2.49, 5.78, 6.77], [-9.99, 2.89, 6.77], [-10.02, 2.88, 10.1], [-2.51, 5.77, 10.1], [-2.5, 5.78, 13.47], [-10.01, 2.89, 13.47], [-10.01, 2.89, 16.7], [-2.5, 5.78, 16.7], [-2.49, 5.78, 20.01], [-10.0, 2.89, 20.01], [-9.97, 2.9, 23.35], [-2.47, 5.78, 23.53], [-3.74, 7.95, 6.77], [-2.49, 7.22, 6.77], [-2.51, 7.21, 10.1], [-3.76, 7.94, 10.1], [-3.75, 7.95, 13.47], [-2.5, 7.22, 13.47], [-2.5, 7.22, 16.7], [-3.75, 7.95, 16.7], [-3.74, 7.94, 20.01], [-2.49, 7.22, 20.02], [-2.48, 7.25, 23.42], [-3.72, 7.97, 23.27], [-6.65, 3.88, 36.43], [-3.18, 0.14, 36.14], [-6.99, 6.55, 35.69], [-8.18, 4.48, 34.88], [-4.59, 7.45, 34.62], [-6.1, 4.83, 33.75], [-6.65, 7.14, 33.38], [-8.56, 3.82, 32.67], [-7.34, 5.94, 32.04], [-5.04, 6.67, 31.69], [-6.6, 3.97, 30.83], [-3.3, -0.05, 30.42], [-6.99, 6.54, 29.79], [-8.22, 4.41, 29.12], [-4.56, 7.52, 28.72], [-6.19, 4.69, 27.91], [-6.63, 7.18, 27.54], [-8.54, 3.85, 26.77], [-7.32, 5.97, 26.37], [-5.12, 6.51, 26.03], [-3.84, 2.26, 36.43], [-2.87, 7.18, 36.14], [-4.17, 4.93, 35.69], [-5.37, 2.85, 34.88], [-1.78, 5.82, 34.62], [-3.29, 3.2, 33.75], [-3.84, 5.51, 33.38], [-5.75, 2.2, 32.67], [-4.52, 4.32, 32.04], [-2.23, 5.04, 31.69], [-3.79, 2.34, 30.82], [-2.98, 6.99, 30.41], [-4.18, 4.91, 29.79], [-5.41, 2.78, 29.11], [-1.73, 5.9, 28.71], [-3.36, 3.06, 27.9], [-3.82, 5.56, 27.57], [-5.69, 2.23, 26.78], [-4.49, 4.36, 26.4], [-2.32, 4.97, 26.02], [-1.02, 0.63, 36.43], [-8.81, 3.39, 36.14], [-1.36, 3.3, 35.69], [-2.55, 1.23, 34.88], [-7.72, 2.03, 34.62], [-0.47, 1.58, 33.75], [-9.78, 1.72, 33.38], [-2.93, 0.57, 32.67], [-1.71, 2.69, 32.04], [-8.17, 1.25, 31.69], [-0.98, 0.71, 30.82], [-8.92, 3.2, 30.41], [-1.36, 3.29, 29.79], [-2.6, 1.16, 29.11], [-7.68, 2.11, 28.71], [-0.57, 1.46, 27.91], [-9.75, 1.78, 27.55], [-2.91, 0.6, 26.79], [-1.65, 2.79, 26.37], [-8.2, 1.14, 26.03], [-9.47, 5.51, 36.43], [-6.0, 1.77, 36.14], [-7.3, -0.49, 35.69], [-11.0, 6.1, 34.88], [-4.91, 0.41, 34.62], [-8.92, 6.45, 33.75], [-6.96, 0.09, 33.38], [-2.62, 7.61, 32.67], [-7.65, -1.1, 32.04], [-5.36, -0.38, 31.69], [-9.42, 5.59, 30.83], [-6.11, 1.58, 30.41], [-7.31, -0.51, 29.79], [-11.04, 6.04, 29.11], [-4.86, 0.48, 28.72], [-8.98, 6.31, 27.92], [-6.94, 0.14, 27.57], [-2.6, 7.68, 26.79], [-7.63, -1.05, 26.41], [-5.49, -0.51, 26.01]], "largest_force_eV_per_A": 0.041}, "run_times": ["structure search with the learned potential PET-MAD and D3 (260 atoms): 1,032 s on 16 vCPUs (AMD EPYC).", "r²SCAN+rVV10 potentials and edges of a bulk crystal in our DFT code (4 atoms): 3 s on 16 vCPUs (AMD EPYC).", "HSE06 band edges of a bulk crystal in our DFT code (4 atoms): 4 s on 16 vCPUs (AMD EPYC).", "r²SCAN+rVV10 relaxation of a slab in our DFT code, 7 runs (80 to 260 atoms): 56 to 1,336 s each on 16 vCPUs (AMD EPYC, Intel Xeon).", "r²SCAN+rVV10 single point of a slab in our DFT code, 7 runs (80 to 260 atoms): 79 to 511 s each on 16 vCPUs (Intel Xeon)."]}